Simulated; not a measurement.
{"material": "P4₂/m PdS(110) on C2/c Y₂SiO₅(20-1)", "family": "junctions of semiconductors and insulators", "design": {"substrate": "Y2SiO5", "film": "PdS", "fit": 1}, "method": "One abrupt interface between two stoichiometric slabs in vacuum, at 0 K, with the film strained to the substrate. Indices are on the axes of each space group's standard setting. Each crystal was relaxed beforehand in r²SCAN+rVV10 in VASP. The learned potential PET-MAD ranked its faces and endings, and with D3 chose the arrangement, and but for magnetic metals and some other magnets set the film's thinning and inner displacements and each slab's far face, which DFT holds as they are. r²SCAN+rVV10 in our DFT code (PAW, 480 eV, dipole correction) relaxed up to 6 Å on each side of the interface, and the same atoms of each slab alone, for up to three pairs of endings. The values are those of the pair with the highest work of separation less the cost of its two cuts, which is the potential's less what the bare slabs gain in DFT. Band edges are those of the unstrained bulk crystals in HSE06, plus any spin–orbit shift from r²SCAN in VASP, lined up by the atoms' potentials in each slab's middle, and followed to the interface along any field there.", "check_against_measurements": {"summary": "The valence offsets were compared with published measurements on 103 pairs, whatever face was measured, and the conduction offsets on 40, many of them derived from measured gaps. They were 0.91 and 0.93 eV off (root mean square). Half of the valence offsets were within 0.38 eV, but 19 missed by over 1 eV, and the worst by 3.9 eV. Sorted afterwards, those with a face that is said to be made neutral by a partly filled plane, or with a warning of a field, did no better than predicting no change, and those with a gap of over 6 eV were about 1.2 eV off. The work and the dipole are unchecked. About a fifth of the library was added after this comparison: most of its magnets, ordered alloys and semimetals, every crystal of over 24 atoms, and those with Pr, Nd or a noble gas.", "properties": {"valence offset": {"bar": "missed, with a mean error in a change of 0.92 eV, against a bar of 0.35 and 1.76 for predicting no change", "least_change_taken_as_resolved": "0.95 eV"}, "conduction offset": {"bar": "missed, with a mean error in a change of 0.70 eV, against a bar of 0.35 and 1.42 for predicting no change", "least_change_taken_as_resolved": "0.95 eV"}}}, "known_limit": "Our DFT code often warns that a k-mesh, which is shifted off Γ, lacks the crystal's symmetry. For 107 bulk crystals with that warning, the HSE06 gaps were within 0.1 eV of VASP's. Its effect on the slabs is untested.", "warnings": ["Only those faces of Y₂SiO₅ that have small cells were tried, so it may have one of lower energy.", "Nothing tests how far the two crystals would react in time, or whether this interface could be grown. Other faces, endings or oxygen contents can give very different values."], "caution": "Some of these results are doubtful; see the notes after them.", "substrate": {"formula": "Y2SiO5", "space_group": "C2/c", "lattice_lengths_A": [14.412, 6.704, 10.377], "face": "(20-1)", "cells_in_the_ending": 1, "outer_planes_before_relaxing": "O, YO at 1.0 Å, YSiO₂ at 1.5 Å, O at 1.6 Å", "on_the_relaxed_bare_face": "each element's outermost atom lies at a depth of 0.0 Å for O, 0.9 Å for Y and 1.1 Å for Si", "hse06_gap_eV": 6.56, "r2scan_rvv10_gap_without_spin_orbit_coupling_eV": 5.42, "spin_orbit_coupling_included": true, "bare_ionisation_energy_eV": 7.45, "bare_electron_affinity_eV": 0.89}, "film": {"formula": "PdS", "space_group": "P4_2/m", "lattice_lengths_A": [6.448, 6.448, 6.615], "face": "(110)", "cells_in_the_ending": 1, "outer_planes_before_relaxing": "PdS₂, Pd₂ at 1.2 Å, S₂ at 1.8 Å, Pd₂ at 2.3 Å (the cut goes through a plane of Pd₂S₄, and leaves it partly filled, with PdS₂)", "on_the_relaxed_bare_face": "each element's outermost atom lies at a depth of 0.0 Å for S and 0.4 Å for Pd", "note": "The lattice lengths are the unstrained crystal's, and the bare levels the strained film's.", "hse06_gap_eV": 0.88, "r2scan_rvv10_gap_without_spin_orbit_coupling_eV": 0.17, "spin_orbit_coupling_included": true, "bare_ionisation_energy_eV": 6.86, "bare_electron_affinity_eV": 5.98}, "fit": "2 cells of PdS(110) on 2 of Y₂SiO₅(20-1), with [001] along [010], in 119.8 Å² and 352 atoms; the film is strained by +1.3% and −2.0% in the plane and +0.4% along its normal", "values": {"valence_offset_eV": 0.79, "conduction_offset_eV": -4.89, "work_of_separation_J_per_m2": 0.55, "shortest_distance_across_A": 2.1, "interface_dipole_eV": 0.2, "alignment": "straddling (type I), with the lower conduction edge in PdS and the higher valence edge in PdS"}, "standard_errors": {}, "definitions": {"valence_offset_eV": "The film's valence edge less the substrate's.", "conduction_offset_eV": "The film's conduction edge less the substrate's.", "work_of_separation_J_per_m2": "The energy to part the interface into two relaxed slabs, with the film still strained.", "shortest_distance_across_A": "The shortest distance between an atom of the substrate and one of the film.", "interface_dipole_eV": "How far joining raises the film's levels against the substrate's, from where a common vacuum level puts them."}, "search": ["the learned potential PET-MAD, with D3's dispersion, relaxed 32 placings, and has a work of separation of 0.66 J/m² for this one", "Y₂SiO₅ ends, before relaxing and in one cell of its face, in O, YO at 1.0 Å, YSiO₂ at 1.5 Å, O at 1.6 Å", "PdS ends, before relaxing and in one cell of its face, in PdS₂, Pd₂ at 1.2 Å, S₂ at 1.8 Å, Pd₂ at 2.3 Å (the cut goes through a plane of Pd₂S₄, and leaves it partly filled, with PdS₂)"], "other_endings": [], "bonding": "shortest distance across 2.10 Å (Pd–O, the film's atom first); contacts within 1.17 times their covalent radii and 0.7 Å of both atoms' shortest: Pd–O 0.8 per nm² at 2.10 Å, S–Y 2.5 per nm² at 2.82–3.39 Å, Pd–Y 1.7 per nm² at 3.00–3.42 Å", "structure": {"cell_A": [[6.704, 0.0, 0.0], [0.0, 17.875, 0.0], [0.0, 0.0, 57.6]], "symbols": "O O Y O Si Y O O O O Y Si O Y O O O O Y O Si Y O O O O Y Si O Y O O O O Y O Si Y O O O O Y Si O Y O O O O Y O Si Y O O O O Y Si O Y O O O O Y O Si Y O O O O Y Si O Y O O O O Y O Si Y O O O O Y Si O Y O O O O Y O Si Y O O O O Y Si O Y O O O O Y O Si Y O O O O Y Si O Y O O O O Y O Si Y O O O O Y Si O Y O O O O Y O Si Y O O O O Y Si O Y O O O O Y O Si Y O O O O Y Si O Y O O O O Y O Si Y O O O O Y Si O Y O O Pd S S Pd Pd S S Pd Pd S S Pd Pd S S Pd Pd S S Pd Pd S S Pd Pd S S Pd Pd S S Pd Pd S S Pd Pd S S Pd Pd S S Pd Pd S S Pd Pd S S Pd Pd S S Pd Pd S S Pd Pd S S Pd Pd S S Pd Pd S S Pd Pd S S Pd Pd S S Pd Pd S S Pd Pd S S Pd Pd S S Pd Pd S S Pd Pd S S Pd Pd S S Pd Pd S S Pd Pd S S Pd Pd S S Pd Pd S S Pd Pd S S Pd Pd S S Pd Pd S S Pd Pd S S Pd Pd S S Pd Pd S S Pd Pd S S Pd Pd S S Pd Pd S S Pd Pd S S Pd", "substrate_atoms": 192, "positions_from_the_learned_potential_A": [[3.13, 0.92, 6.5], [0.35, 5.81, 7.05], [4.96, 5.24, 7.44], [4.93, 7.51, 7.46], [2.76, 1.95, 7.65], [0.36, 7.99, 7.63], [2.53, 8.72, 7.88], [3.58, 3.39, 7.54], [3.18, 6.13, 8.47], [3.43, 1.19, 8.99], [5.62, 1.94, 8.52], [3.66, 7.71, 8.45], [1.22, 2.35, 8.13], [1.45, 4.76, 8.61], [5.94, 4.15, 8.99], [0.81, 6.86, 9.61], [4.19, 8.21, 9.89], [6.09, 1.83, 10.56], [1.71, 1.26, 10.7], [1.45, 3.86, 10.88], [0.59, 7.22, 11.16], [5.89, 4.04, 11.23], [3.84, 4.97, 11.33], [6.63, 8.68, 11.44], [3.36, 2.42, 11.78], [6.27, 6.15, 11.81], [4.2, 7.12, 11.9], [2.74, 3.92, 11.92], [1.94, 7.29, 12.11], [5.06, 0.92, 12.3], [0.65, 0.38, 12.51], [5.72, 2.97, 13.18], [2.37, 4.36, 13.42], [4.0, 6.96, 14.09], [1.71, 6.41, 14.3], [5.29, 0.04, 14.49], [6.09, 3.41, 14.68], [0.85, 0.22, 14.7], [2.91, 1.18, 14.79], [0.01, 4.91, 14.82], [6.7, 7.56, 15.32], [0.44, 2.36, 15.35], [2.5, 3.32, 15.44], [3.96, 0.13, 15.46], [4.77, 3.5, 15.65], [4.99, 6.06, 15.84], [2.7, 5.52, 16.05], [4.33, 8.11, 16.72], [4.33, 0.57, 16.96], [2.7, 3.16, 17.63], [4.99, 2.62, 17.84], [4.77, 5.18, 18.03], [3.96, 8.55, 18.22], [2.5, 5.36, 18.24], [0.44, 6.33, 18.33], [6.7, 1.12, 18.36], [0.01, 3.77, 18.86], [2.91, 7.5, 18.89], [0.85, 8.47, 18.98], [6.09, 5.27, 18.99], [5.29, 8.64, 19.19], [1.71, 2.27, 19.38], [4.0, 1.73, 19.59], [2.37, 4.32, 20.25], [5.72, 5.71, 20.5], [0.65, 8.31, 21.17], [5.06, 7.76, 21.38], [1.94, 1.39, 21.57], [2.77, 4.75, 21.76], [4.25, 1.53, 21.78], [6.31, 2.59, 21.73], [3.37, 6.26, 21.84], [3.23, 8.98, 22.15], [3.86, 3.7, 22.37], [5.91, 4.65, 22.47], [0.57, 1.5, 22.46], [1.48, 4.82, 22.79], [1.71, 7.42, 22.96], [6.07, 6.83, 23.12], [4.19, 0.49, 23.78], [0.77, 1.87, 24.02], [6.04, 4.49, 24.69], [1.54, 3.97, 25.0], [1.24, 6.45, 25.38], [3.7, 0.94, 25.26], [5.64, 6.7, 25.21], [3.45, 7.62, 24.59], [3.16, 2.49, 25.27], [3.54, 5.27, 25.68], [5.95, 8.84, 25.81], [0.43, 0.65, 25.95], [2.79, 6.75, 25.84], [5.0, 1.15, 26.21], [4.96, 3.44, 26.22], [0.44, 2.82, 26.63], [3.31, 7.63, 27.07], [6.48, 9.86, 6.5], [3.7, 14.74, 7.05], [1.61, 14.17, 7.44], [1.58, 16.45, 7.46], [6.11, 10.89, 7.65], [3.71, 16.93, 7.63], [5.88, 17.66, 7.88], [0.23, 12.32, 7.54], [6.53, 15.07, 8.47], [0.08, 10.12, 8.99], [2.27, 10.87, 8.52], [0.31, 16.64, 8.45], [4.58, 11.28, 8.13], [4.8, 13.7, 8.61], [2.59, 13.08, 8.99], [4.16, 15.8, 9.61], [0.84, 17.15, 9.89], [2.74, 10.77, 10.56], [5.07, 10.2, 10.7], [4.8, 12.8, 10.88], [3.94, 16.16, 11.16], [2.54, 12.97, 11.23], [0.49, 13.9, 11.33], [3.28, 17.62, 11.44], [0.01, 11.36, 11.78], [2.91, 15.09, 11.81], [0.85, 16.05, 11.9], [6.09, 12.86, 11.92], [5.29, 16.23, 12.11], [1.71, 9.86, 12.3], [4.0, 9.31, 12.51], [2.37, 11.91, 13.18], [5.72, 13.3, 13.42], [0.65, 15.89, 14.09], [5.06, 15.35, 14.3], [1.94, 8.98, 14.49], [2.74, 12.34, 14.68], [4.2, 9.15, 14.7], [6.27, 10.12, 14.79], [3.36, 13.85, 14.82], [3.34, 16.5, 15.32], [3.79, 11.29, 15.35], [5.86, 12.26, 15.44], [0.61, 9.07, 15.46], [1.41, 12.44, 15.65], [1.64, 15.0, 15.84], [6.06, 14.46, 16.05], [0.98, 17.05, 16.72], [0.98, 9.51, 16.96], [6.06, 12.1, 17.63], [1.64, 11.56, 17.84], [1.41, 14.12, 18.03], [0.61, 17.49, 18.22], [5.86, 14.3, 18.24], [3.79, 15.26, 18.33], [3.34, 10.05, 18.36], [3.36, 12.71, 18.86], [6.27, 16.44, 18.89], [4.2, 17.4, 18.98], [2.74, 14.21, 18.99], [1.94, 17.58, 19.19], [5.06, 11.21, 19.38], [0.65, 10.66, 19.59], [5.72, 13.26, 20.25], [2.37, 14.65, 20.5], [4.0, 17.24, 21.17], [1.71, 16.7, 21.38], [5.29, 10.33, 21.57], [6.14, 13.7, 21.76], [0.88, 10.48, 21.78], [2.96, 11.5, 21.74], [6.7, 15.23, 21.81], [6.56, 0.07, 22.16], [0.54, 12.67, 22.34], [2.61, 13.58, 22.46], [3.93, 10.42, 22.46], [4.86, 13.76, 22.8], [5.05, 16.36, 22.97], [2.72, 15.78, 23.12], [0.86, 9.39, 23.76], [4.13, 10.78, 24.02], [2.73, 13.46, 24.67], [4.92, 12.87, 25.06], [4.6, 15.43, 25.36], [0.37, 9.86, 25.23], [2.31, 15.61, 25.21], [0.09, 16.62, 24.59], [6.58, 11.42, 25.2], [0.23, 14.25, 25.65], [2.58, 17.79, 25.83], [3.82, 9.62, 25.99], [6.15, 15.7, 25.82], [1.67, 10.02, 26.19], [1.71, 12.32, 26.18], [3.81, 11.74, 26.57], [6.64, 16.6, 27.07], [3.69, 2.82, 50.05], [2.12, 4.12, 51.1], [5.28, 4.11, 51.1], [3.7, 5.6, 50.05], [0.35, 3.46, 49.72], [5.5, 6.94, 49.47], [1.91, 6.94, 49.47], [2.17, 9.08, 48.74], [5.25, 9.08, 48.74], [1.97, 2.41, 48.33], [5.43, 2.41, 48.33], [0.35, 5.94, 48.0], [3.7, 3.77, 47.47], [5.28, 5.25, 46.57], [2.12, 5.26, 46.57], [3.7, 6.94, 46.57], [0.35, 2.49, 46.56], [2.17, 8.65, 46.5], [5.23, 8.65, 46.5], [3.7, 1.22, 45.53], [0.35, 8.02, 45.24], [5.53, 2.49, 44.8], [1.87, 2.49, 44.8], [2.02, 4.76, 44.27], [5.38, 4.76, 44.27], [1.87, 7.03, 43.74], [5.53, 7.03, 43.74], [0.35, 1.5, 43.3], [3.7, 8.31, 43.01], [5.24, 0.81, 41.97], [2.16, 0.81, 41.97], [3.7, 2.53, 41.98], [0.35, 7.0, 41.98], [2.16, 4.25, 41.98], [5.24, 4.24, 41.99], [3.7, 5.69, 40.95], [0.35, 3.55, 40.66], [5.53, 6.96, 40.22], [1.87, 6.96, 40.22], [2.02, 9.23, 39.69], [5.38, 9.23, 39.69], [1.87, 2.56, 39.16], [5.53, 2.56, 39.16], [0.35, 5.97, 38.72], [3.7, 3.84, 38.44], [5.24, 5.28, 37.39], [2.16, 5.27, 37.39], [3.7, 6.99, 37.4], [0.35, 2.53, 37.4], [2.16, 8.72, 37.41], [5.24, 8.71, 37.41], [3.7, 1.22, 36.37], [0.35, 8.02, 36.08], [5.53, 2.49, 35.64], [1.87, 2.49, 35.64], [2.02, 4.76, 35.11], [5.38, 4.76, 35.11], [1.87, 7.03, 34.58], [5.53, 7.03, 34.58], [0.35, 1.5, 34.14], [3.7, 8.31, 33.89], [5.23, 0.84, 32.86], [2.18, 0.85, 32.87], [3.72, 2.57, 32.8], [0.36, 7.02, 32.83], [2.17, 4.28, 32.8], [5.29, 4.26, 32.79], [3.73, 5.74, 31.81], [0.39, 3.57, 31.39], [5.51, 7.07, 31.09], [1.95, 7.07, 31.12], [2.0, 9.28, 30.63], [5.39, 9.29, 30.64], [2.03, 2.59, 29.95], [5.5, 2.55, 29.92], [0.43, 6.15, 29.66], [3.76, 4.02, 29.29], [5.47, 5.32, 28.2], [2.05, 5.23, 28.28], [0.43, 3.58, 28.59], [3.69, 11.75, 50.05], [2.12, 13.05, 51.1], [5.28, 13.05, 51.1], [3.7, 14.54, 50.05], [0.35, 12.39, 49.72], [5.5, 15.88, 49.47], [1.91, 15.88, 49.47], [2.17, 0.15, 48.74], [5.25, 0.14, 48.74], [1.97, 11.35, 48.33], [5.43, 11.35, 48.33], [0.35, 14.87, 48.0], [3.7, 12.71, 47.47], [5.28, 14.19, 46.57], [2.12, 14.19, 46.57], [3.7, 15.88, 46.57], [0.35, 11.43, 46.56], [2.17, 17.59, 46.5], [5.23, 17.59, 46.5], [3.7, 10.16, 45.53], [0.35, 16.96, 45.24], [5.53, 11.43, 44.8], [1.87, 11.43, 44.8], [2.02, 13.7, 44.27], [5.38, 13.7, 44.27], [1.87, 15.97, 43.74], [5.53, 15.97, 43.74], [0.35, 10.44, 43.3], [3.7, 17.24, 43.01], [5.24, 9.74, 41.97], [2.16, 9.74, 41.97], [3.7, 11.46, 41.98], [0.35, 15.93, 41.98], [2.16, 13.18, 41.98], [5.24, 13.18, 41.99], [3.7, 14.62, 40.95], [0.35, 12.49, 40.66], [5.53, 15.89, 40.22], [1.87, 15.89, 40.22], [2.02, 0.29, 39.69], [5.38, 0.29, 39.69], [1.87, 11.5, 39.16], [5.53, 11.5, 39.16], [0.35, 14.91, 38.72], [3.7, 12.77, 38.44], [5.24, 14.21, 37.39], [2.16, 14.21, 37.39], [3.7, 15.93, 37.4], [0.35, 11.46, 37.4], [2.16, 17.65, 37.41], [5.24, 17.65, 37.41], [3.7, 10.16, 36.37], [0.35, 16.96, 36.08], [5.53, 11.43, 35.64], [1.87, 11.43, 35.64], [2.02, 13.7, 35.11], [5.38, 13.7, 35.11], [1.87, 15.97, 34.58], [5.53, 15.97, 34.58], [0.35, 10.44, 34.14], [3.7, 17.25, 33.89], [5.21, 9.79, 32.88], [2.17, 9.78, 32.87], [3.68, 11.51, 32.83], [0.34, 15.96, 32.81], [2.13, 13.22, 32.82], [5.22, 13.23, 32.83], [3.67, 14.68, 31.77], [0.31, 12.47, 31.55], [5.46, 16.01, 31.09], [1.89, 16.03, 31.06], [2.09, 0.37, 30.62], [5.36, 0.34, 30.61], [1.9, 11.51, 30.03], [5.41, 11.51, 30.02], [0.27, 15.22, 29.56], [3.66, 12.93, 29.36], [5.34, 14.11, 28.28], [2.02, 14.21, 28.23], [0.3, 12.57, 28.75]], "relaxed_positions_A": [[3.13, 0.92, 6.5], [0.35, 5.81, 7.05], [4.96, 5.24, 7.44], [4.93, 7.51, 7.46], [2.76, 1.95, 7.65], [0.36, 7.99, 7.63], [2.53, 8.72, 7.88], [3.58, 3.39, 7.54], [3.18, 6.13, 8.47], [3.43, 1.19, 8.99], [5.62, 1.94, 8.52], [3.66, 7.71, 8.45], [1.22, 2.35, 8.13], [1.45, 4.76, 8.61], [5.94, 4.15, 8.99], [0.81, 6.86, 9.61], [4.19, 8.21, 9.89], [6.09, 1.83, 10.56], [1.71, 1.26, 10.7], [1.45, 3.86, 10.88], [0.59, 7.22, 11.16], [5.89, 4.04, 11.23], [3.84, 4.97, 11.33], [6.63, 8.68, 11.44], [3.36, 2.42, 11.78], [6.27, 6.15, 11.81], [4.2, 7.12, 11.9], [2.74, 3.92, 11.92], [1.94, 7.29, 12.11], [5.06, 0.92, 12.3], [0.65, 0.38, 12.51], [5.72, 2.97, 13.18], [2.37, 4.36, 13.42], [4.0, 6.96, 14.09], [1.71, 6.41, 14.3], [5.29, 0.04, 14.49], [6.09, 3.41, 14.68], [0.85, 0.22, 14.7], [2.91, 1.18, 14.79], [0.01, 4.91, 14.82], [6.7, 7.56, 15.32], [0.44, 2.36, 15.35], [2.5, 3.32, 15.44], [3.96, 0.13, 15.46], [4.77, 3.5, 15.65], [4.99, 6.06, 15.84], [2.7, 5.52, 16.05], [4.33, 8.11, 16.72], [4.33, 0.57, 16.96], [2.7, 3.16, 17.63], [4.99, 2.62, 17.84], [4.77, 5.18, 18.03], [3.96, 8.55, 18.22], [2.5, 5.36, 18.24], [0.44, 6.33, 18.33], [6.7, 1.12, 18.36], [0.01, 3.77, 18.86], [2.91, 7.5, 18.89], [0.85, 8.47, 18.98], [6.09, 5.27, 18.99], [5.29, 8.64, 19.19], [1.71, 2.27, 19.38], [4.0, 1.73, 19.59], [2.37, 4.32, 20.25], [5.72, 5.71, 20.5], [0.65, 8.31, 21.17], [5.06, 7.76, 21.38], [1.94, 1.39, 21.57], [2.77, 4.74, 21.76], [4.24, 1.52, 21.76], [6.3, 2.59, 21.76], [3.38, 6.25, 21.87], [3.23, 8.97, 22.17], [3.84, 3.69, 22.39], [5.89, 4.65, 22.44], [0.57, 1.5, 22.47], [1.47, 4.83, 22.79], [1.7, 7.42, 22.95], [6.08, 6.83, 23.12], [4.19, 0.48, 23.8], [0.77, 1.87, 24.03], [6.03, 4.5, 24.69], [1.54, 3.98, 24.96], [1.24, 6.44, 25.38], [3.7, 0.94, 25.27], [5.65, 6.71, 25.18], [3.46, 7.62, 24.61], [3.15, 2.49, 25.29], [3.53, 5.26, 25.72], [5.93, 8.85, 25.83], [0.43, 0.65, 25.96], [2.79, 6.74, 25.85], [5.01, 1.17, 26.22], [4.95, 3.45, 26.19], [0.44, 2.86, 26.64], [3.27, 7.63, 27.11], [6.48, 9.86, 6.5], [3.7, 14.74, 7.05], [1.61, 14.17, 7.44], [1.58, 16.45, 7.46], [6.11, 10.89, 7.65], [3.71, 16.93, 7.63], [5.88, 17.66, 7.88], [0.23, 12.32, 7.54], [6.53, 15.07, 8.47], [0.08, 10.12, 8.99], [2.27, 10.87, 8.52], [0.31, 16.64, 8.45], [4.58, 11.28, 8.13], [4.8, 13.7, 8.61], [2.59, 13.08, 8.99], [4.16, 15.8, 9.61], [0.84, 17.15, 9.89], [2.74, 10.77, 10.56], [5.07, 10.2, 10.7], [4.8, 12.8, 10.88], [3.94, 16.16, 11.16], [2.54, 12.97, 11.23], [0.49, 13.9, 11.33], [3.28, 17.62, 11.44], [0.01, 11.36, 11.78], [2.91, 15.09, 11.81], [0.85, 16.05, 11.9], [6.09, 12.86, 11.92], [5.29, 16.23, 12.11], [1.71, 9.86, 12.3], [4.0, 9.31, 12.51], [2.37, 11.91, 13.18], [5.72, 13.3, 13.42], [0.65, 15.89, 14.09], [5.06, 15.35, 14.3], [1.94, 8.98, 14.49], [2.74, 12.34, 14.68], [4.2, 9.15, 14.7], [6.27, 10.12, 14.79], [3.36, 13.85, 14.82], [3.34, 16.5, 15.32], [3.79, 11.29, 15.35], [5.86, 12.26, 15.44], [0.61, 9.07, 15.46], [1.41, 12.44, 15.65], [1.64, 15.0, 15.84], [6.06, 14.46, 16.05], [0.98, 17.05, 16.72], [0.98, 9.51, 16.96], [6.06, 12.1, 17.63], [1.64, 11.56, 17.84], [1.41, 14.12, 18.03], [0.61, 17.49, 18.22], [5.86, 14.3, 18.24], [3.79, 15.26, 18.33], [3.34, 10.05, 18.36], [3.36, 12.71, 18.86], [6.27, 16.44, 18.89], [4.2, 17.4, 18.98], [2.74, 14.21, 18.99], [1.94, 17.58, 19.19], [5.06, 11.21, 19.38], [0.65, 10.66, 19.59], [5.72, 13.26, 20.25], [2.37, 14.65, 20.5], [4.0, 17.24, 21.17], [1.71, 16.7, 21.38], [5.29, 10.33, 21.57], [6.14, 13.69, 21.76], [0.88, 10.48, 21.76], [2.95, 11.51, 21.74], [6.71, 15.21, 21.85], [6.57, 0.06, 22.18], [0.53, 12.65, 22.36], [2.59, 13.58, 22.44], [3.92, 10.42, 22.46], [4.85, 13.76, 22.79], [5.05, 16.36, 22.96], [2.73, 15.78, 23.12], [0.84, 9.38, 23.77], [4.13, 10.78, 24.02], [2.71, 13.46, 24.65], [4.9, 12.87, 25.03], [4.61, 15.41, 25.36], [0.36, 9.86, 25.24], [2.31, 15.62, 25.17], [0.11, 16.61, 24.61], [6.56, 11.42, 25.22], [0.24, 14.25, 25.71], [2.58, 17.79, 25.86], [3.79, 9.63, 25.97], [6.15, 15.69, 25.84], [1.66, 10.03, 26.2], [1.69, 12.34, 26.16], [3.79, 11.76, 26.57], [6.61, 16.6, 27.09], [3.7, 2.79, 50.1], [2.12, 4.09, 51.15], [5.28, 4.08, 51.15], [3.71, 5.57, 50.1], [0.35, 3.43, 49.77], [5.5, 6.91, 49.52], [1.91, 6.91, 49.52], [2.17, 9.05, 48.79], [5.25, 9.05, 48.79], [1.97, 2.38, 48.38], [5.44, 2.38, 48.38], [0.35, 5.91, 48.06], [3.71, 3.74, 47.52], [5.28, 5.22, 46.62], [2.13, 5.23, 46.62], [3.71, 6.91, 46.62], [0.35, 2.46, 46.62], [2.18, 8.62, 46.55], [5.23, 8.62, 46.55], [3.71, 1.19, 45.58], [0.35, 7.99, 45.29], [5.53, 2.46, 44.85], [1.88, 2.46, 44.85], [2.02, 4.73, 44.32], [5.39, 4.73, 44.32], [1.88, 7.0, 43.79], [5.53, 7.0, 43.79], [0.35, 1.47, 43.35], [3.7, 8.28, 43.07], [5.25, 0.78, 42.02], [2.16, 0.78, 42.02], [3.7, 2.5, 42.03], [0.35, 6.97, 42.03], [2.16, 4.22, 42.04], [5.25, 4.21, 42.04], [3.71, 5.66, 41.0], [0.35, 3.52, 40.71], [5.53, 6.93, 40.27], [1.88, 6.93, 40.27], [2.02, 9.2, 39.74], [5.39, 9.2, 39.74], [1.88, 2.53, 39.21], [5.53, 2.53, 39.21], [0.35, 5.94, 38.77], [3.7, 3.81, 38.49], [5.25, 5.25, 37.44], [2.16, 5.24, 37.44], [3.7, 6.96, 37.45], [0.35, 2.5, 37.45], [2.16, 8.69, 37.46], [5.25, 8.68, 37.46], [3.71, 1.19, 36.42], [0.35, 7.99, 36.13], [5.53, 2.46, 35.69], [1.88, 2.46, 35.69], [2.02, 4.73, 35.16], [5.39, 4.73, 35.16], [1.88, 7.0, 34.63], [5.53, 7.0, 34.63], [0.35, 1.47, 34.19], [3.7, 8.29, 33.93], [5.24, 0.8, 32.91], [2.19, 0.81, 32.94], [3.72, 2.53, 32.85], [0.36, 6.99, 32.87], [2.17, 4.25, 32.85], [5.29, 4.24, 32.84], [3.73, 5.71, 31.84], [0.39, 3.51, 31.44], [5.5, 7.05, 31.13], [1.96, 7.04, 31.15], [2.06, 9.27, 30.67], [5.35, 9.28, 30.69], [2.05, 2.55, 29.98], [5.47, 2.56, 29.98], [0.42, 6.17, 29.68], [3.74, 4.03, 29.34], [5.44, 5.31, 28.25], [2.02, 5.21, 28.32], [0.42, 3.53, 28.62], [3.7, 11.72, 50.1], [2.12, 13.02, 51.15], [5.28, 13.02, 51.15], [3.71, 14.51, 50.1], [0.35, 12.36, 49.77], [5.5, 15.85, 49.52], [1.91, 15.85, 49.52], [2.17, 0.12, 48.79], [5.25, 0.11, 48.79], [1.97, 11.32, 48.38], [5.44, 11.32, 48.38], [0.35, 14.84, 48.06], [3.71, 12.68, 47.52], [5.28, 14.16, 46.62], [2.13, 14.16, 46.62], [3.71, 15.85, 46.62], [0.35, 11.4, 46.62], [2.18, 17.56, 46.55], [5.23, 17.56, 46.55], [3.71, 10.13, 45.58], [0.35, 16.93, 45.29], [5.53, 11.4, 44.85], [1.88, 11.4, 44.85], [2.02, 13.67, 44.32], [5.39, 13.67, 44.32], [1.88, 15.94, 43.79], [5.53, 15.94, 43.79], [0.35, 10.41, 43.35], [3.7, 17.21, 43.07], [5.25, 9.71, 42.02], [2.16, 9.71, 42.02], [3.7, 11.43, 42.03], [0.35, 15.9, 42.03], [2.16, 13.15, 42.04], [5.25, 13.15, 42.04], [3.71, 14.59, 41.0], [0.35, 12.46, 40.71], [5.53, 15.86, 40.27], [1.88, 15.87, 40.27], [2.02, 0.26, 39.74], [5.39, 0.26, 39.74], [1.88, 11.47, 39.21], [5.53, 11.47, 39.21], [0.35, 14.88, 38.77], [3.7, 12.74, 38.49], [5.25, 14.18, 37.44], [2.16, 14.18, 37.44], [3.7, 15.9, 37.45], [0.35, 11.43, 37.45], [2.16, 17.62, 37.46], [5.25, 17.62, 37.46], [3.71, 10.13, 36.42], [0.35, 16.93, 36.13], [5.53, 11.4, 35.69], [1.88, 11.4, 35.69], [2.02, 13.67, 35.16], [5.39, 13.67, 35.16], [1.88, 15.94, 34.63], [5.53, 15.94, 34.63], [0.35, 10.41, 34.19], [3.71, 17.23, 33.95], [5.22, 9.76, 32.92], [2.18, 9.75, 32.91], [3.69, 11.49, 32.88], [0.34, 15.95, 32.84], [2.15, 13.21, 32.88], [5.22, 13.22, 32.89], [3.68, 14.66, 31.81], [0.33, 12.45, 31.64], [5.45, 16.0, 31.11], [1.91, 16.01, 31.09], [2.19, 0.36, 30.69], [5.27, 0.35, 30.65], [1.91, 11.51, 30.12], [5.43, 11.52, 30.13], [0.29, 15.24, 29.58], [3.68, 12.9, 29.42], [5.35, 14.08, 28.34], [2.01, 14.15, 28.29], [0.31, 12.53, 28.81]], "largest_force_eV_per_A": 0.073}, "notes_on_the_results": {"warnings": ["PdS's bare levels, and so the dipole, are those of its partly filled plane, and may be far from a real surface's. So may the line-up, where the crystals hardly bond.", "The joined cell has next to no gap in r²SCAN, so the offsets depend on how the states there are filled.", "The joined cell has rearranged, moving an atom of Pd in PdS by 1.2 Å, and another search could end elsewhere."]}, "run_times": ["structure search with the learned potential PET-MAD and D3 (352 atoms): 1,198 s on 16 vCPUs (AMD EPYC).", "r²SCAN+rVV10 potentials and edges of a bulk crystal in our DFT code, 2 runs (16 to 32 atoms): 8 to 22 s each on 16 vCPUs (Intel Xeon).", "HSE06 band edges of a bulk crystal in our DFT code (32 atoms): 7 s on 60 vCPUs (AMD EPYC).", "HSE06 band edges of a bulk crystal in our DFT code (16 atoms): 10 s on 16 vCPUs (AMD EPYC).", "r²SCAN+rVV10 relaxation of a slab in our DFT code (352 atoms): 3,495 s on 60 vCPUs (AMD EPYC).", "r²SCAN+rVV10 single point of a slab in our DFT code (352 atoms): 586 s on 60 vCPUs (AMD EPYC).", "r²SCAN+rVV10 relaxation of a slab in our DFT code, 2 runs (160 to 192 atoms): 325 to 797 s each on 16 vCPUs (AMD EPYC).", "r²SCAN+rVV10 single point of a slab in our DFT code, 2 runs (160 to 192 atoms): 172 to 207 s each on 16 vCPUs (AMD EPYC, Intel Xeon)."]}